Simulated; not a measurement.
{"material": "amorphous Si₇₃Al₂₇ oxide", "family": "silicate, aluminate and oxynitride glasses", "design": {"Al": 27, "Mg": 0, "Sr": 0, "La": 0, "Y": 0, "Sc": 0, "Ta": 0, "Ti": 0, "nitrogen": 0}, "nominal_atomic_percent": {"Si": 25.48, "Al": 9.42, "O": 65.1}, "method": "One small cell of this glass, which a learned potential quenched from the melt. r²SCAN in the DFT code relaxed the atoms without spin, in a cell whose volume the potential had set, and HSE06 was run on the result. A gap lies between a cell's highest filled and lowest empty levels at Γ, so tail and defect states count. The formation energy is from the elements' crystals and O₂ and N₂ molecules, with no correction. The quench is many orders of magnitude faster than any real melt's, and the glass has no hydrogen or pores, so a deposited film may be denser or lighter. This composition may crystallise or unmix when it is really melted.", "check_against_measurements": "None of these values has been checked against measurements.", "atoms_in_the_cell": {"Al": 8, "O": 54, "Si": 21}, "shows_crystalline_order": false, "formation_energy_ev_per_atom": -2.951, "r2scan_gap_ev": 4.798, "hse06_gap_ev": 5.896, "relaxation": {"converged": true, "steps": 5, "energy_change_ev": -0.068, "largest_force_left_ev_per_angstrom": 0.011}, "structure_from_the_learned_potential": {"cubic_cell_side_angstrom": 10.64, "positions_angstrom": {"Al": [[10.399, 4.807, 6.025], [6.04, 2.36, 5.356], [0.451, 9.574, 3.132], [1.863, 5.802, 10.016], [3.103, 6.977, 2.052], [2.083, 8.995, 0.605], [8.913, 1.179, 4.46], [3.561, 2.481, 2.959]], "O": [[7.527, 4.209, 8.702], [8.775, 8.329, 1.982], [7.31, 1.846, 9.959], [3.283, 8.81, 1.989], [0.223, 0.757, 6.968], [2.817, 10.048, 10.102], [2.651, 2.038, 10.359], [5.103, 2.939, 3.873], [7.146, 6.57, 1.033], [7.473, 2.263, 4.045], [4.582, 9.287, 4.076], [9.7, 5.845, 1.078], [8.808, 5.067, 6.566], [2.022, 2.974, 3.574], [8.988, 10.136, 8.466], [6.41, 2.307, 1.625], [7.106, 9.688, 3.611], [2.478, 1.711, 6.081], [3.882, 1.112, 8.333], [4.612, 6.194, 1.841], [3.203, 4.701, 9.809], [5.075, 0.688, 10.633], [0.722, 6.014, 8.749], [3.278, 9.951, 6.595], [3.634, 3.521, 1.572], [8.914, 7.87, 10.089], [2.229, 7.159, 0.442], [0.69, 6.401, 6.101], [4.522, 7.836, 7.563], [2.79, 7.644, 5.503], [0.652, 9.426, 1.427], [5.065, 1.152, 6.005], [10.568, 2.005, 4.636], [10.279, 3.302, 2.2], [1.838, 8.143, 7.828], [8.459, 0.678, 6.045], [6.354, 8.376, 5.778], [0.31, 8.207, 4.24], [10.634, 4.639, 4.331], [6.417, 6.057, 7.148], [6.575, 3.614, 6.33], [7.455, 10.584, 1.173], [9.093, 2.122, 8.211], [6.729, 4.695, 2.766], [1.181, 4.374, 0.427], [2.092, 6.459, 3.38], [9.779, 7.847, 7.639], [0.612, 3.458, 6.707], [3.884, 0.797, 2.652], [9.329, 3.514, 10.464], [1.951, 10.205, 3.808], [9.414, 10.587, 3.203], [7.131, 8.304, 8.244], [6.298, 7.211, 3.489]], "Si": [[1.451, 7.181, 4.683], [8.168, 9.77, 2.393], [6.527, 1.14, 0.517], [6.103, 7.625, 7.187], [3.416, 10.002, 3.178], [6.04, 8.627, 4.231], [0.479, 3.315, 3.61], [2.795, 3.567, 0.229], [3.699, 0.84, 6.762], [7.358, 4.733, 7.15], [6.486, 3.133, 2.968], [6.146, 6.16, 2.26], [8.662, 7.127, 0.866], [0.903, 1.992, 6.163], [3.154, 8.398, 6.888], [0.575, 7.143, 7.632], [8.682, 8.546, 8.628], [10.215, 4.292, 0.9], [3.61, 0.777, 9.886], [9.286, 0.716, 7.441], [8.303, 2.946, 9.336]]}}, "structure_relaxed_by_dft": {"cubic_cell_side_angstrom": 10.64, "positions_angstrom": {"Al": [[10.399, 4.809, 6.02], [6.047, 2.34, 5.376], [0.452, 9.534, 3.122], [1.894, 5.808, 10.014], [3.118, 6.988, 2.053], [2.091, 8.999, 0.609], [8.911, 1.182, 4.452], [3.555, 2.498, 2.977]], "O": [[7.526, 4.216, 8.725], [8.745, 8.333, 1.971], [7.324, 1.844, 9.973], [3.281, 8.822, 2.0], [0.2, 0.754, 6.959], [2.817, 10.062, 10.107], [2.648, 2.047, 10.371], [5.115, 2.95, 3.893], [7.147, 6.557, 1.015], [7.481, 2.273, 4.044], [4.574, 9.296, 4.092], [9.699, 5.854, 1.059], [8.826, 5.072, 6.603], [2.008, 2.996, 3.589], [8.956, 10.129, 8.447], [6.404, 2.33, 1.635], [7.09, 9.702, 3.609], [2.473, 1.698, 6.098], [3.899, 1.153, 8.345], [4.616, 6.179, 1.828], [3.227, 4.703, 9.815], [5.063, 0.72, 0.016], [0.723, 6.009, 8.767], [3.286, 9.946, 6.644], [3.632, 3.524, 1.58], [8.909, 7.876, 10.078], [2.246, 7.167, 0.44], [0.723, 6.381, 6.107], [4.527, 7.801, 7.535], [2.781, 7.684, 5.476], [0.647, 9.385, 1.424], [5.052, 1.128, 5.992], [10.553, 2.017, 4.631], [10.285, 3.316, 2.194], [1.866, 8.108, 7.832], [8.432, 0.692, 6.035], [6.364, 8.358, 5.768], [0.281, 8.18, 4.239], [10.595, 4.653, 4.317], [6.408, 6.023, 7.119], [6.631, 3.562, 6.355], [7.444, 10.594, 1.182], [9.066, 2.128, 8.183], [6.74, 4.707, 2.771], [1.199, 4.398, 0.438], [2.098, 6.467, 3.373], [9.802, 7.848, 7.637], [0.616, 3.458, 6.696], [3.869, 0.813, 2.686], [9.357, 3.516, 10.444], [1.932, 10.185, 3.813], [9.407, 10.579, 3.197], [7.14, 8.264, 8.219], [6.291, 7.236, 3.452]], "Si": [[1.452, 7.18, 4.671], [8.152, 9.773, 2.395], [6.521, 1.156, 0.53], [6.104, 7.592, 7.165], [3.403, 10.006, 3.193], [6.031, 8.629, 4.227], [0.467, 3.332, 3.61], [2.812, 3.57, 0.229], [3.694, 0.84, 6.78], [7.37, 4.718, 7.17], [6.484, 3.144, 2.981], [6.147, 6.163, 2.245], [8.654, 7.129, 0.851], [0.893, 1.988, 6.174], [3.163, 8.389, 6.877], [0.598, 7.124, 7.632], [8.684, 8.529, 8.605], [10.23, 4.302, 0.89], [3.602, 0.795, 9.893], [9.267, 0.715, 7.43], [8.308, 2.95, 9.34]]}}, "run_times": ["a learned potential's quench at 7 K/ps in LAMMPS, 4 melts to a run, 4 runs (401 atoms): 2,966 to 3,001 s each on 4 vCPUs (AMD EPYC).", "a learned potential's quench of 6 small cells in LAMMPS (80 atoms): 197 s on 4 vCPUs (Intel Xeon).", "r²SCAN relaxation, 6 runs (78 to 83 atoms): 14 to 41 s each on 16 vCPUs (AMD EPYC, Intel Xeon).", "r²SCAN single point, 6 runs (78 to 83 atoms): 5 to 10 s each on 16 vCPUs (AMD EPYC).", "HSE06 single point, 6 runs (78 to 83 atoms): 11 to 22 s each on 16 vCPUs (AMD EPYC, Intel Xeon)."]}